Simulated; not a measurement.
{"formula": "TlInI2", "space_group": "Amm2", "property": "orbital make-up of the electronic states", "method": {"name": "r²SCAN+rVV10, with Löwdin's projections of the states", "program": "our DFT code", "known_error": "In our tests on 61 crystals, our DFT code and VASP agreed within 0.05 eV on a centre and 1 point on a share nine times in ten, but another choice of orbitals often changes a share by 10 to 60% of itself, and typically moves a centre by 0.1 eV, or by 0.3 for an early metal's d and 0.7 for a metal's p."}, "notes": ["Our DFT code projects the states on free atoms' orbitals, made orthogonal by Löwdin's method, and our own script averages over energy, so counts and shares are approximate.", "A shell's centre is the mean energy of the middle 80% of its filled states, over all its element's atoms, and its marks are the means around their 10% and 90% points. Its count includes its share of the bonds, so a formally empty shell has one too.", "Energies are from the valence-band top, and states are counted down to −17 eV. A shell may have gaps between its marks, so its centre is a mean and needn't be a level. Weight in a distant band can pull a mark far out, and the centre too.", "The shares of the highest filled and the lowest empty state are means over any states that are degenerate with them. Those within 0.3 eV can differ, since a flatter band nearby can outweigh that state.", "The rest of the states lies in shells that aren't named, such as most elements' outer s, or in no orbital, as between the atoms.", "These states are calculated without spin–orbit coupling, which would split I 5p, In 5p and Tl 6p.", "The remaining notes are on the crystal's structure and ground state.", "Without spin–orbit coupling, the gap in r²SCAN+rVV10 of a halide of Tl or Pb is typically about 10% too narrow.", "With spin–orbit coupling a gap in r²SCAN+rVV10 is usually too narrow, so it needn't be nearer the real one than the gap without."], "values": {"filled_shells": {"Tl 6s": {"electrons_per_atom": 1.9, "centre_eV": -4.63, "lower_mark_eV": -5.9, "upper_mark_eV": -1.2}, "Tl 6p": {"electrons_per_atom": 1.0, "centre_eV": null, "lower_mark_eV": null, "upper_mark_eV": -1.6}, "In 5s": {"electrons_per_atom": 1.8, "centre_eV": -3.03, "lower_mark_eV": -5.5, "upper_mark_eV": -0.4}, "In 5p": {"electrons_per_atom": 1.1, "centre_eV": null, "lower_mark_eV": null, "upper_mark_eV": -0.9}, "I 5p": {"electrons_per_atom": 5.2, "centre_eV": -2.14, "lower_mark_eV": -4.2, "upper_mark_eV": -0.9}}, "shares_within_0.3_eV_of_the_valence_band_top_percent": {"I 5p": 48, "In 5s": 36, "In 5p": 8, "Tl 6p": 3, "Tl 6s": 2, "the rest": 2}, "shares_within_0.3_eV_of_the_conduction_band_bottom_percent": {"In 5p": 38, "Tl 6p": 37, "I 5p": 6, "In 5s": 2, "Tl 6s": 1, "the rest": 16}, "shares_of_the_highest_filled_state_percent": {"I 5p": 48, "In 5s": 34, "In 5p": 7, "Tl 6s": 5, "Tl 6p": 4, "the rest": 2}, "shares_of_the_lowest_empty_state_percent": {"In 5p": 39, "Tl 6p": 38, "In 5s": 2, "I 5p": 2, "Tl 6s": 1, "the rest": 18}}, "structure": {"cell": {"a": 4.897, "b": 4.741, "c": 12.842}, "sites": [["Tl", "2a", 0, 0, 0], ["In", "2b", 0.5, 0, 0.2032], ["I", "2a", 0, 0, 0.7331], ["I", "2b", 0.5, 0, 0.445]], "relaxed_in": "r²SCAN+rVV10", "starting_structure": "a guess, made by putting other elements into another crystal's structure, and relaxing or resizing it with learned potentials"}, "ground_state": {"method": "r²SCAN+rVV10", "program": "our DFT code", "energy_above_hull_meV_per_atom": 0, "magnetic_order": "none"}, "notes_on_the_results": {"notes": ["Part of Tl 6p lies far down, among the s bands, which pull its lower mark down to −12.5 eV, and can pull its centre too, which comes out at −3.92 eV, so neither is given as a value.", "Part of In 5p lies far down, among the s bands, which pull its lower mark down to −12.4 eV, and can pull its centre too, which comes out at −3.99 eV, so neither is given as a value.", "The remaining notes are on the crystal's structure and ground state.", "An estimate puts this formula's other structure higher. It rests on a stored DFT result in VASP's r²SCAN+rVV10, shifted by a fit to the scale of our DFT code's r²SCAN+rVV10. Only the shift depends on a structure that a learned potential relaxed."]}, "run_times": {"this_property": ["Our DFT code, r²SCAN+rVV10 single point with density of states (4 atoms, 180 k-points, 2,028-point k-mesh for the density of states): 20 s on 16 vCPUs (AMD EPYC)."]}}